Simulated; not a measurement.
{"property": "nucleation of a metal on a surface: a small cluster, flat against heaped", "metal": "Co", "atoms": 2, "substrate": "bare MgO(100)", "series": ["Co clusters on bare MgO(100), by the number of atoms", "Clusters of 2 atoms on bare MgO(100), by the metal", "Clusters of 2 Co atoms, by the substrate"], "slab": "The slab was cut from the bulk crystal, with 3 planes, of which the lowest is held. Its back is bare and relaxed. Its cell has 96 atoms.", "method": "Plane-wave PAW DFT, with a dipole correction, a 2×2 k-mesh shifted off Γ and 0.03 eV of Gaussian smearing, from which the energies are extrapolated to none. r²SCAN+rVV10 (cutoff 570 eV) chose the structures. PBEsol (510 eV) and rev-vdW-DF2 (510 eV) relaxed those again wherever they give a value, with no wider search. All are on r²SCAN+rVV10's lattice. HSE06+D3(BJ) (510 eV) gives single points on r²SCAN+rVV10's structures. In the DFT code each final energy had a search for lower electronic states with collinear spins, which doesn't try every magnetic order. There is no spin–orbit, zero-point or thermal term, and no vibrations were calculated. The free atom is in each method's lowest state, which needn't be the real atom's.", "search": "The learned potentials PET-MAD-S v1.6.0 and PET-OMat-S v1.0.0 (with D3) and a third one relaxed 350 random, grown and altered starts, and any that split or came within 4.3 Å of its periodic image was dropped. r²SCAN+rVV10 at 450 eV on a 1×1 k-mesh shifted off Γ began to relax 8 of their low structures, and went on with 5, of which 3 had the full settings. A potential also chose some of the relaxations' steps, but every structure here ends on DFT's own forces (at most 0.06 eV/Å, or 0.08 in the other relaxed methods).", "definitions": "A cluster is heaped if an atom sits on top of others, or stands over 1.2 Å above one and clearly further from the slab, so an upright one counts. Any other is called flat, and can be tilted, puckered or even three-dimensional. Either may be a saddle. One under which a bond of the slab has parted counts apart, as reacted. Reactions, alloying and defects weren't searched for. But for their difference, the energies are of the lower of flat and heaped, and a positive binding is a gain.", "known_errors": "This method missed our own marks against measurements. In r²SCAN+rVV10, dimers' binding on metals had a median error of 47% (0.09 eV; always guessing the measured median gives 34%), too strong in 6 of 14, with the right sign in 10 of 11 changes over 0.1 eV. Lone atoms' binding, nearly all on metals, had a median error of 26% (0.53 eV; always guessing the measured median gives 15%), too strong in 21 of 26, with the right sign in 48 of 62 changes over 0.1 eV. Whether the flat cluster of six is the lower gave the observed wetting in 50 of 59 pairs, and wrongly said 'wets' in 9 and 'does not wet' in 0, while guessing that metals alone are wetted gets 50. No nitride, silica or passivated face was among these. A search of twice the effort from another seed, on 25 random pairs of this sort, ended over 0.1 eV lower for 8 of 129 structures and as much higher for 1 (by at most 1.2 eV, or 11% of that one's binding against free atoms). It found 6 forms that the first hadn't, and missed 3. With a denser mesh (and a metal one layer thicker) or a wider sheet, the binding per atom of 12 clusters of four against free atoms moved by at most 0.09 eV (2%). Heaped less flat moved by at most 0.11 eV (10% of its mean size), but for one case whose new search missed the lowest heap, by 2.0 eV.", "energies_eV": {"heaped less flat, for the whole cluster (positive if flat is lower)": {"r²SCAN+rVV10": 0.26, "PBEsol": 0.43, "rev-vdW-DF2": 0.25, "HSE06+D3(BJ)": 0.07}, "binding per atom, against lone adatoms": {"r²SCAN+rVV10": 0.46, "PBEsol": 1.12, "rev-vdW-DF2": 0.94, "HSE06+D3(BJ)": 0.25}, "binding of the last atom, against a lone adatom": {"r²SCAN+rVV10": 0.91, "PBEsol": 2.24, "rev-vdW-DF2": 1.88, "HSE06+D3(BJ)": 0.51}, "energy per atom over the bulk metal": {"r²SCAN+rVV10": 2.84, "PBEsol": 3.15, "rev-vdW-DF2": 2.92}, "binding per atom, against free atoms": {"r²SCAN+rVV10": 2.05, "PBEsol": 2.67, "rev-vdW-DF2": 2.26, "HSE06+D3(BJ)": 1.51}}, "agreement_on_the_sign": {"heaped less flat, for the whole cluster (positive if flat is lower)": "all 4 methods agree", "binding per atom, against lone adatoms": "all 4 methods agree"}, "structures_in_r²SCAN+rVV10": {"surface_cell_ang": [[11.87, 0.0], [0.0, 11.87]], "flat": {"shape": "a line", "raised_atoms": 0, "distances_between_neighbours_ang": [2.18], "each_atom's_nearest_in_the_slab_ang": ["O 1.94", "O 1.94"], "heights_over_the_clean_slab's_highest_atom_but_H_ang": [1.94, 1.94], "largest_move_of_a_slab_atom_but_H_ang": 0.13, "bader_charge_e": -0.2, "atoms'_Hirshfeld_moments_muB": [2.0, 2.0], "moment_of_the_cell_muB": 4.0, "highest_filled_and_lowest_empty_level_on_the_mesh_from_the_vacuum_eV": [-3.51, -2.31], "binding_within_the_cluster_lifted_off_and_frozen_eV": 2.01, "binding_of_that_frozen_cluster_to_the_slab_eV": 2.09, "distance_to_its_periodic_image_ang": 9.7, "atoms_from_its_middle_ang": ["Co 0.03 1.09 0.00", "Co -0.03 -1.09 0.00"], "nearest_slab_atoms_ang": ["O 0.00 1.58 -1.88", "O 0.00 -1.58 -1.88", "Mg 1.60 -0.01 -1.91", "Mg -1.60 0.01 -1.91", "Mg 1.52 3.02 -1.98", "Mg -1.53 -3.02 -1.98", "Mg 1.52 -3.02 -1.97", "Mg -1.52 3.02 -1.97"]}, "heaped": {"shape": "a line", "raised_atoms": 1, "distances_between_neighbours_ang": [2.18], "each_atom's_nearest_in_the_slab_ang": ["O 1.86", "Mg 3.26"], "heights_over_the_clean_slab's_highest_atom_but_H_ang": [1.92, 3.29], "largest_move_of_a_slab_atom_but_H_ang": 0.13, "bader_charge_e": -0.14, "atoms'_Hirshfeld_moments_muB": [1.8, 2.2], "moment_of_the_cell_muB": 4.0, "highest_filled_and_lowest_empty_level_on_the_mesh_from_the_vacuum_eV": [-3.69, -2.3], "binding_within_the_cluster_lifted_off_and_frozen_eV": 2.01, "binding_of_that_frozen_cluster_to_the_slab_eV": 1.83, "distance_to_its_periodic_image_ang": 10.7, "atoms_from_its_middle_ang": ["Co 0.55 0.64 -0.69", "Co -0.55 -0.64 0.69"], "nearest_slab_atoms_ang": ["O 0.75 0.88 -2.52", "Mg -0.86 -0.72 -2.56", "Mg 2.23 -0.70 -2.62", "Mg -0.84 2.36 -2.62", "Mg 2.24 2.37 -2.65", "O 0.70 -2.14 -2.63"]}}, "states_in_HSE06+D3(BJ)": {"flat": {"moment_of_the_cell_muB": 4.0, "highest_filled_and_lowest_empty_level_on_the_mesh_from_the_vacuum_eV": [-3.91, -1.93]}, "heaped": {"moment_of_the_cell_muB": 4.0, "highest_filled_and_lowest_empty_level_on_the_mesh_from_the_vacuum_eV": [-4.13, -1.91]}, "clean slab": {"band_edges_from_the_vacuum_on_a_2x2_mesh_through_Gamma_eV": [-6.11, -1.22]}, "D3's_part_of_heaped_less_flat_which_can_jump_with_coordination_eV": 0.12}, "lone_adatom": {"binding_against_the_free_atom_eV": {"r²SCAN+rVV10": 1.6, "PBEsol": 1.55, "rev-vdW-DF2": 1.32, "HSE06+D3(BJ)": 1.25}, "in_r²SCAN+rVV10": {"each_atom's_nearest_in_the_slab_ang": ["O 1.90"], "heights_over_the_clean_slab's_highest_atom_but_H_ang": [1.99], "largest_move_of_a_slab_atom_but_H_ang": 0.09, "bader_charge_e": -0.11, "atoms'_Hirshfeld_moments_muB": [2.8], "moment_of_the_cell_muB": 3.0, "highest_filled_and_lowest_empty_level_on_the_mesh_from_the_vacuum_eV": [-4.06, -2.04]}}, "free_atom's_unpaired_electrons": {"r²SCAN+rVV10": 3.0, "PBEsol": 3.0, "rev-vdW-DF2": 3.0, "HSE06+D3(BJ)": 3.0}, "bulk_metal_cohesive_energy_eV": {"r²SCAN+rVV10": 4.89, "PBEsol": 5.82, "rev-vdW-DF2": 5.17}, "fcc_Co_over_the_hcp_that_is_the_reference_eV": {"r²SCAN+rVV10": -0.04, "PBEsol": 0.02, "rev-vdW-DF2": 0.02}, "clean_slab_in_r²SCAN+rVV10": {"band_edges_from_the_vacuum_on_a_2x2_mesh_through_Gamma_eV": [-5.46, -1.36]}, "run_times": ["relaxations with a learned potential, and not DFT, 3 runs (97 to 98 atoms): 5 to 10 s each on one shared H100.", "search for a cluster's structures on the learned potential PET-MAD-S v1.6.0, 2 runs (97 to 98 atoms): 164 to 473 s each on 8 vCPUs (AMD EPYC).", "search for a cluster's structures on the learned potential PET-OMat-S v1.0.0, 2 runs (97 to 98 atoms): 137 to 330 s each on 8 vCPUs (AMD EPYC).", "r²SCAN+rVV10 points of a first look at a cluster, in the DFT code, 3 runs (97 to 98 atoms): 288 to 712 s each on 8 vCPUs (AMD EPYC).", "r²SCAN+rVV10 points of a first look at a cluster (first steps chosen on PET-MAD-S v1.6.0, corrected to them), in the DFT code, 2 runs (97 to 98 atoms): 204 to 249 s each on 8 vCPUs (AMD EPYC).", "r²SCAN+rVV10 points of a first look at a cluster (first steps chosen on PET-OMat-S v1.0.0, corrected to them), in the DFT code, 7 runs (97 to 98 atoms): 277 to 667 s each on 8 vCPUs (AMD EPYC).", "r²SCAN+rVV10 points that relax a cluster (first steps chosen on PET-MAD-S v1.6.0, corrected to them), in the DFT code, 2 runs (97 to 98 atoms): 179 to 511 s each on 8 vCPUs (AMD EPYC, Intel Xeon).", "r²SCAN+rVV10 points that relax a cluster (first steps chosen on PET-OMat-S v1.0.0, corrected to them), in the DFT code, 4 runs (97 to 98 atoms): 234 to 519 s each on 8 vCPUs (AMD EPYC).", "r²SCAN+rVV10 points that relax a cluster, in the DFT code (98 atoms): 222 s on 8 vCPUs (AMD EPYC).", "r²SCAN+rVV10 points that relax a cluster, with the search for lower states (first steps chosen on PET-MAD-S v1.6.0, corrected to them), in the DFT code (98 atoms): 1,458 s on 16 vCPUs (AMD EPYC).", "r²SCAN+rVV10 points that relax a cluster, with the search for lower states (first steps chosen on PET-OMat-S v1.0.0, corrected to them), in the DFT code, 2 runs (97 to 98 atoms): 1,240 to 1,892 s each on 16 vCPUs (AMD EPYC).", "r²SCAN+rVV10 points that relax a cluster, with the search for lower states, in the DFT code (98 atoms): 2,127 s on 16 vCPUs (AMD EPYC).", "PBEsol points that relax a cluster, with the search for lower states (first steps chosen on PET-MAD-S v1.6.0, corrected to them), in the DFT code (98 atoms): 511 s on 16 vCPUs (AMD EPYC).", "rev-vdW-DF2 points that relax a cluster, with the search for lower states (first steps chosen on PET-MAD-S v1.6.0, corrected to them), in the DFT code (98 atoms): 453 s on 16 vCPUs (AMD EPYC).", "HSE06+D3(BJ) single point of a cluster on its slab, with the search for lower states, in the DFT code, 2 runs (97 to 98 atoms): 163 to 166 s each on one H100.", "r²SCAN+rVV10 single points of a cluster lifted off its slab, with the search for lower states, in the DFT code, 2 runs (2 atoms): 267 to 415 s each on 8 vCPUs (AMD EPYC).", "PBEsol points that relax a cluster, with the search for lower states (first steps chosen on PET-OMat-S v1.0.0, corrected to them), in the DFT code, 2 runs (97 to 98 atoms): 599 to 941 s each on 16 vCPUs (AMD EPYC, Intel Xeon).", "rev-vdW-DF2 points that relax a cluster, with the search for lower states (first steps chosen on PET-OMat-S v1.0.0, corrected to them), in the DFT code, 2 runs (97 to 98 atoms): 787 to 1,037 s each on 16 vCPUs (AMD EPYC).", "HSE06+D3(BJ) single point of a cluster on its slab, with the search for lower states, in the DFT code (98 atoms): 183 s on one H200.", "r²SCAN+rVV10 relaxation of a clean slab (96 atoms): 110 s on 16 vCPUs (AMD EPYC).", "test of whether clusters break a slab's bonds, on the learned potential PET-MAD-S v1.6.0 (100 atoms): 182 s on 4 vCPUs (AMD EPYC).", "test of whether clusters break a slab's bonds, on the learned potential PET-OMat-S v1.0.0 (100 atoms): 77 s on 4 vCPUs (AMD EPYC).", "drawing of a cluster's random starts, 14 runs (97 to 102 atoms): 1 to 3 s each on 4 vCPUs (AMD EPYC).", "PBEsol relaxation of a clean slab, 2 runs (96 atoms): 14 to 66 s each on 16 vCPUs (AMD EPYC).", "rev-vdW-DF2 relaxation of a clean slab, 2 runs (96 atoms): 28 to 109 s each on 16 vCPUs (AMD EPYC).", "r²SCAN+rVV10 single point of a clean slab, with the search for lower states, in the DFT code (96 atoms): 92 s on 16 vCPUs (AMD EPYC).", "r²SCAN+rVV10 states of a free atom in the DFT code (1 atoms): 275 s on 8 vCPUs (AMD EPYC).", "r²SCAN+rVV10 relaxation of a bulk metal in the DFT code, 2 runs (1 to 2 atoms): 14 to 17 s each on 8 vCPUs (AMD EPYC).", "r²SCAN+rVV10 single point of a clean slab, for its band edges, in the DFT code (96 atoms): 9 s on one H200.", "PBEsol single point of a clean slab, with the search for lower states, in the DFT code (96 atoms): 52 s on 16 vCPUs (AMD EPYC).", "PBEsol states of a free atom in the DFT code (1 atoms): 52 s on 8 vCPUs (AMD EPYC).", "PBEsol relaxation of a bulk metal in the DFT code, 2 runs (1 to 2 atoms): 7 to 13 s each on 8 vCPUs (AMD EPYC).", "rev-vdW-DF2 single point of a clean slab, with the search for lower states, in the DFT code (96 atoms): 68 s on 16 vCPUs (AMD EPYC).", "rev-vdW-DF2 states of a free atom in the DFT code (1 atoms): 67 s on 8 vCPUs (AMD EPYC).", "rev-vdW-DF2 relaxation of a bulk metal in the DFT code, 2 runs (1 to 2 atoms): 10 to 15 s each on 8 vCPUs (AMD EPYC).", "HSE06+D3(BJ) single point of a clean slab, with the search for lower states, in the DFT code (96 atoms): 44 s on one H200.", "HSE06+D3(BJ) states of a free atom in the DFT code (1 atoms): 136 s on 8 vCPUs (AMD EPYC).", "HSE06+D3(BJ) single point of a clean slab, for its band edges, in the DFT code (96 atoms): 10 s on one H100."]}